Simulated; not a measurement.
{"series": "Diffusion of Cl in place of Si, with one Si vacancy, along grain boundaries of WSi2 (C11b)", "what_changes": "the boundary", "about": "These values are gathered from the members' own records, and the series may have further members that aren't given here. A pair of members is compared in the methods that have both. The methods disagree on it if two put it in opposite orders, each by more than any stated margin, and it's otherwise too close to tell if one is within that margin. Signs are counted likewise. A percentage is null where the mean size is within the margin. Agreement between methods doesn't show that they're right.", "quantities": [{"quantity": "migration barrier in the easiest direction, in eV", "methods_and_checks": ["r²SCAN forms and saddles in the DFT code, from a learned potential's search, with the other methods as single points on those structures, scaled to their own lattices. They're at 0 K, with one defect in a small periodic cell. Each migration barrier counts from the lowest state in its own cell, so a boundary that binds the mover can have a higher one than the crystal and still carry more. A migration barrier leaves out the cost of forming the defect. Antisites weren't sought beside a guest, while one of the host's own defects stands for any small group that was found with that atom less or more. Too few measurements could be compared to pass or fail our migration barriers in conducting compounds. The mean error of r²SCAN was 1.56 eV for 3 loosely measured activation energies of guests in films of TiN (205% of their size, with all of ours too high). Such measurements disagree widely, and a film may have open gaps between its grains."], "members": [{"member": "(103)[010] symmetric tilt boundary", "r²SCAN": 2.7, "PBEsol": 2.39, "RPBE": 2.47}, {"member": "(211) twin boundary", "r²SCAN": 2.63, "PBEsol": 2.17, "RPBE": 2.09}, {"member": "(112)[1-10] symmetric tilt boundary"}, {"member": "(114)[1-10] symmetric tilt boundary", "r²SCAN": 2.22, "PBEsol": 2.03, "RPBE": 2.0}]}, {"quantity": "segregation energy of the lowest state, in eV (negative where it's bound)", "methods_and_checks": [{"for": ["(103)[010] symmetric tilt boundary", "(211) twin boundary", "(114)[1-10] symmetric tilt boundary"], "about": "r²SCAN forms and saddles in the DFT code, from a learned potential's search, with the other methods as single points on those structures, scaled to their own lattices. They're at 0 K, with one defect in a small periodic cell. Each migration barrier counts from the lowest state in its own cell, so a boundary that binds the mover can have a higher one than the crystal and still carry more. A migration barrier leaves out the cost of forming the defect. Antisites weren't sought beside a guest, while one of the host's own defects stands for any small group that was found with that atom less or more. Too few measurements could be compared to pass or fail our migration barriers in conducting compounds. The mean error of r²SCAN was 1.56 eV for 3 loosely measured activation energies of guests in films of TiN (205% of their size, with all of ours too high). Such measurements disagree widely, and a film may have open gaps between its grains. The perfect crystal's energy, from which a segregation energy counts, is corrected to a cell of 432 sites, by a method's own change there, or else by that of r²SCAN (or RPBE, for RPBE+D4). In MoSi2 and WSi2 a defect's energy can converge slowly with the cell's size. So a weak binding's sign may differ at a lower coverage. "}, {"for": ["(112)[1-10] symmetric tilt boundary"], "about": "r²SCAN forms and saddles in the DFT code, from a learned potential's search, with the other methods as single points on those structures, scaled to their own lattices. They're at 0 K, with one defect in a small periodic cell. Each migration barrier counts from the lowest state in its own cell, so a boundary that binds the mover can have a higher one than the crystal and still carry more. A migration barrier leaves out the cost of forming the defect. Antisites weren't sought beside a guest, while one of the host's own defects stands for any small group that was found with that atom less or more. Too few measurements could be compared to pass or fail our migration barriers in conducting compounds. The mean error of r²SCAN was 1.56 eV for 3 loosely measured activation energies of guests in films of TiN (205% of their size, with all of ours too high). Such measurements disagree widely, and a film may have open gaps between its grains. In MoSi2 and WSi2 a defect's energy can converge slowly with the cell's size. So a weak binding's sign may differ at a lower coverage. For Si sites at this twin the two cells' errors mostly cancel, so the perfect crystal's usual cell is kept. "}], "members": [{"member": "(103)[010] symmetric tilt boundary", "r²SCAN": -1.64, "PBEsol": -1.68, "RPBE": -1.61}, {"member": "(211) twin boundary", "r²SCAN": -1.85, "PBEsol": -1.62, "RPBE": -1.54}, {"member": "(112)[1-10] symmetric tilt boundary", "r²SCAN": -2.42, "PBEsol": -2.34, "RPBE": -2.23}, {"member": "(114)[1-10] symmetric tilt boundary", "r²SCAN": -2.94, "PBEsol": -2.87, "RPBE": -2.71}], "agreement": {"margin": 0.05, "all methods": {"on_each_member's_sign": {"agree": 4, "disagree": 0}, "on_each_pair's_order": {"agree": 5, "disagree": 1}}, "PBEsol against r²SCAN": {"on_each_member's_sign": {"agree": 4, "disagree": 0}, "on_each_pair's_order": {"agree": 5, "disagree": 1}, "mean_difference": 0.085, "mean_absolute_difference_as_percent_of_the_mean_size": 4.7, "mean_absolute_difference_in_changes_between_members_as_percent_of_their_mean_size": 18.3}, "RPBE against r²SCAN": {"on_each_member's_sign": {"agree": 4, "disagree": 0}, "on_each_pair's_order": {"agree": 5, "disagree": 1}, "mean_difference": 0.19, "mean_absolute_difference_as_percent_of_the_mean_size": 8.6, "mean_absolute_difference_in_changes_between_members_as_percent_of_their_mean_size": 19.7}}}, {"quantity": "migration barrier in the easiest direction less the perfect crystal's, in eV", "methods_and_checks": ["r²SCAN forms and saddles in the DFT code, from a learned potential's search, with the other methods as single points on those structures, scaled to their own lattices. They're at 0 K, with one defect in a small periodic cell. Each migration barrier counts from the lowest state in its own cell, so a boundary that binds the mover can have a higher one than the crystal and still carry more. A migration barrier leaves out the cost of forming the defect. Antisites weren't sought beside a guest, while one of the host's own defects stands for any small group that was found with that atom less or more. Too few measurements could be compared to pass or fail our migration barriers in conducting compounds. The mean error of r²SCAN was 1.56 eV for 3 loosely measured activation energies of guests in films of TiN (205% of their size, with all of ours too high). Such measurements disagree widely, and a film may have open gaps between its grains."], "members": [{"member": "(103)[010] symmetric tilt boundary", "r²SCAN": 1.14, "PBEsol": 1.03, "RPBE": 1.11}, {"member": "(211) twin boundary", "r²SCAN": 1.07, "PBEsol": 0.81, "RPBE": 0.73}, {"member": "(112)[1-10] symmetric tilt boundary"}, {"member": "(114)[1-10] symmetric tilt boundary", "r²SCAN": 0.65, "PBEsol": 0.66, "RPBE": 0.64}]}, {"quantity": "activation energy of that mover's dilute flux in the easiest direction less the perfect crystal's, in eV (with the segregation energy counted)", "methods_and_checks": [{"for": ["(103)[010] symmetric tilt boundary", "(114)[1-10] symmetric tilt boundary"], "about": "r²SCAN forms and saddles in the DFT code, from a learned potential's search, with the other methods as single points on those structures, scaled to their own lattices. They're at 0 K, with one defect in a small periodic cell. Each migration barrier counts from the lowest state in its own cell, so a boundary that binds the mover can have a higher one than the crystal and still carry more. A migration barrier leaves out the cost of forming the defect. Antisites weren't sought beside a guest, while one of the host's own defects stands for any small group that was found with that atom less or more. Too few measurements could be compared to pass or fail our migration barriers in conducting compounds. The mean error of r²SCAN was 1.56 eV for 3 loosely measured activation energies of guests in films of TiN (205% of their size, with all of ours too high). Such measurements disagree widely, and a film may have open gaps between its grains. The perfect crystal's energy, from which a segregation energy counts, is corrected to a cell of 432 sites, by a method's own change there, or else by that of r²SCAN (or RPBE, for RPBE+D4). In MoSi2 and WSi2 a defect's energy can converge slowly with the cell's size. So a weak binding's sign may differ at a lower coverage. "}, {"for": ["(112)[1-10] symmetric tilt boundary"], "about": "r²SCAN forms and saddles in the DFT code, from a learned potential's search, with the other methods as single points on those structures, scaled to their own lattices. They're at 0 K, with one defect in a small periodic cell. Each migration barrier counts from the lowest state in its own cell, so a boundary that binds the mover can have a higher one than the crystal and still carry more. A migration barrier leaves out the cost of forming the defect. Antisites weren't sought beside a guest, while one of the host's own defects stands for any small group that was found with that atom less or more. Too few measurements could be compared to pass or fail our migration barriers in conducting compounds. The mean error of r²SCAN was 1.56 eV for 3 loosely measured activation energies of guests in films of TiN (205% of their size, with all of ours too high). Such measurements disagree widely, and a film may have open gaps between its grains. In MoSi2 and WSi2 a defect's energy can converge slowly with the cell's size. So a weak binding's sign may differ at a lower coverage. For Si sites at this twin the two cells' errors mostly cancel, so the perfect crystal's usual cell is kept. "}], "members": [{"member": "(103)[010] symmetric tilt boundary", "r²SCAN": -0.5, "PBEsol": -0.65, "RPBE": -0.5}, {"member": "(112)[1-10] symmetric tilt boundary", "r²SCAN": -2.0, "PBEsol": -1.81, "RPBE": -1.79}, {"member": "(114)[1-10] symmetric tilt boundary", "r²SCAN": -2.29, "PBEsol": -2.2, "RPBE": -2.07}], "agreement": {"margin": 0.05, "all methods": {"on_each_member's_sign": {"agree": 3, "disagree": 0}, "on_each_pair's_order": {"agree": 3, "disagree": 0}}, "PBEsol against r²SCAN": {"on_each_member's_sign": {"agree": 3, "disagree": 0}, "on_each_pair's_order": {"agree": 3, "disagree": 0}, "mean_difference": 0.0433, "mean_absolute_difference_as_percent_of_the_mean_size": 9.0, "mean_absolute_difference_in_changes_between_members_as_percent_of_their_mean_size": 19.0}, "RPBE against r²SCAN": {"on_each_member's_sign": {"agree": 3, "disagree": 0}, "on_each_pair's_order": {"agree": 3, "disagree": 0}, "mean_difference": 0.143, "mean_absolute_difference_as_percent_of_the_mean_size": 9.0, "mean_absolute_difference_in_changes_between_members_as_percent_of_their_mean_size": 12.3}}}]}